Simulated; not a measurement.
{"formula": "NaGaMo2O8", "space_group": "C2/c", "property": "orbital make-up of the electronic states", "method": {"name": "r²SCAN, with Löwdin's projections of the states", "program": "our DFT code", "known_error": "In our tests on 61 crystals, our DFT code and VASP agreed within 0.05 eV on a centre and 1 point on a share nine times in ten, but another choice of orbitals often changes a share by 10 to 60% of itself, and typically moves a centre by 0.1 eV, or by 0.3 for an early metal's d and 0.7 for a metal's p."}, "notes": ["Our DFT code projects the states on free atoms' orbitals, made orthogonal by Löwdin's method, and our own script averages over energy, so counts and shares are approximate.", "A shell's centre is the mean energy of the middle 80% of its filled states, over all its element's atoms, and its marks are the means around their 10% and 90% points. Its count includes its share of the bonds, so a formally empty shell has one too.", "What a shell has below the lowest energy that is counted, as in the 2s bands of N, O and F, is left out, so its count can be short.", "Energies are from the valence-band top, and states are counted down to −12 eV, or −17 for Ga 4s. A shell may have gaps between its marks, so its centre is a mean and needn't be a level. Weight in a distant band can pull a mark far out, and the centre too.", "The shares of the highest filled and the lowest empty state are means over any states that are degenerate with them. Those within 0.3 eV can differ, since a flatter band nearby can outweigh that state.", "The rest of the states lies in shells that aren't named, such as most elements' outer s, or in no orbital, as between the atoms. Most metals' empty p shells aren't projected on, so their neighbours' counts and shares take in part of that weight.", "The remaining notes are on the crystal's structure and ground state.", "In a wide-gap oxide of Ti, V, Nb, Ta, Mo or W, the gap in r²SCAN is typically 0 to 15% below the measured edge of absorption, by our tests."], "structure": {"cell": {"a": 9.796, "b": 5.224, "c": 13.549, "beta": 90.92}, "sites": [["Na", "4e", 0, 0.0775, 0.25], ["Ga", "4a", 0, 0, 0], ["Mo", "8f", 0.1776, 0.462, 0.6174], ["O", "8f", 0.0765, 0.1739, 0.6163], ["O", "8f", 0.1031, 0.3145, 0.036], ["O", "8f", 0.15, 0.1057, 0.4172], ["O", "8f", 0.1731, 0.4038, 0.2332]], "relaxed_in": "r²SCAN", "starting_structure": "a guess, made by putting other elements into another crystal's structure, and relaxing or resizing it with learned potentials"}, "values": {"filled_shells": {"Ga 4s": {"electrons_per_atom": 0.4, "centre_eV": -6.0, "lower_mark_eV": -6.1, "upper_mark_eV": -4.1}, "Ga 4p": {"electrons_per_atom": 0.7, "centre_eV": -4.03, "lower_mark_eV": -4.7, "upper_mark_eV": -1.6}, "Mo 4d": {"electrons_per_atom": 3.4, "centre_eV": -3.43, "lower_mark_eV": -4.7, "upper_mark_eV": -2.3}, "O 2p": {"electrons_per_atom": 4.8, "centre_eV": -1.79, "lower_mark_eV": -4.3, "upper_mark_eV": -0.3}}, "shares_within_0.3_eV_of_the_valence_band_top_percent": {"O 2p": 98, "the rest": 2}, "shares_within_0.3_eV_of_the_conduction_band_bottom_percent": {"Mo 4d": 56, "O 2p": 29, "Ga 4s": 7, "Ga 4p": 1, "the rest": 8}, "shares_of_the_highest_filled_state_percent": {"O 2p": 99, "the rest": 1}, "shares_of_the_lowest_empty_state_percent": {"Mo 4d": 55, "O 2p": 26, "Ga 4s": 11, "the rest": 8}}, "ground_state": {"method": "r²SCAN", "program": "our DFT code", "energy_above_hull_meV_per_atom": 1, "magnetic_order": "none"}, "run_times": {"this_property": ["Our DFT code, r²SCAN single point with density of states (24 atoms, 108 k-points, 576-point k-mesh for the density of states): 78 s on 16 vCPUs (Intel Xeon)."]}}